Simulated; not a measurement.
{"series": "Ti clusters on TiN(111), with a full layer of F in the places of the next N", "what_changes": "the number of atoms", "about": "These values are gathered from the members' own records, and the series may have further members that aren't given here. A pair of members is compared in the methods that have both. The methods disagree on it if two put it in opposite orders, each by more than any stated margin, and it's otherwise too close to tell if one is within that margin. Signs are counted likewise. A percentage is null where the mean size is within the margin. Agreement between methods doesn't show that they're right.", "quantities": [{"quantity": "energy per atom over the bulk metal, in eV", "methods_and_checks": ["Slab DFT in our DFT code, on the lowest flat and heaped clusters that a search with learned potentials and DFT found. Each semilocal method relaxed those, and any hybrid's or VASP's values are single points. A positive binding is a gain. One that breaks or much stretches a bond of the slab counts as reacted, and is used only where no other was found, or where most clusters react. A cluster is heaped if an atom sits on top of others, or stands over 1.2 Å above one and clearly further from the slab, so an upright one counts. Any other is called flat, and can be tilted, puckered or even three-dimensional. Either may be a saddle. This method missed our own marks against measurements. In r²SCAN+rVV10, dimers' binding on metals had a median error of 47% (0.09 eV; always guessing the measured median gives 34%), too strong in 6 of 14, with the right sign in 10 of 11 changes over 0.1 eV. Lone atoms' binding, nearly all on metals, had a median error of 26% (0.53 eV; always guessing the measured median gives 15%), too strong in 21 of 26, with the right sign in 48 of 62 changes over 0.1 eV. Whether the flat cluster of six is the lower gave the observed wetting in 50 of 59 pairs, and wrongly said 'wets' in 9 and 'does not wet' in 0, while guessing that metals alone are wetted gets 50. No nitride, silica or passivated face was among these. The search can miss a form's lowest cluster, and the slab, its mesh or a sheet's cell can be too small. A search of twice the effort from another seed, on 25 random pairs whose surface mostly stays intact, ended over 0.1 eV lower for 8 of 129 structures and as much higher for 1 (by at most 1.2 eV, or 11% of that one's binding against free atoms). It found 6 forms that the first hadn't, and missed 3. With a denser mesh (and a metal one layer thicker) or a wider sheet, the binding per atom of 12 clusters of four against free atoms moved by at most 0.09 eV (2%). Heaped less flat moved by at most 0.11 eV (10% of its mean size), but for one case whose new search missed the lowest heap, by 2.0 eV."], "members": [{"member": "2 atoms", "note": "The surface reacts, and a lower structure may well have been missed.", "r²SCAN+rVV10": 1.55, "RPBE": 1.33, "PBEsol": 1.72}, {"member": "3 atoms", "note": "The surface reacts, and a lower structure may well have been missed.", "r²SCAN+rVV10": 1.07, "RPBE": 0.82, "PBEsol": 1.07}], "agreement": {"margin": 0.04, "all methods": {"on_each_member's_sign": {"agree": 2, "disagree": 0}, "on_each_pair's_order": {"agree": 1, "disagree": 0}}, "RPBE against r²SCAN+rVV10": {"on_each_member's_sign": {"agree": 2, "disagree": 0}, "on_each_pair's_order": {"agree": 1, "disagree": 0}, "mean_difference": -0.235, "mean_absolute_difference_as_percent_of_the_mean_size": 17.9, "mean_absolute_difference_in_changes_between_members_as_percent_of_their_mean_size": 6.3}, "PBEsol against r²SCAN+rVV10": {"on_each_member's_sign": {"agree": 2, "disagree": 0}, "on_each_pair's_order": {"agree": 1, "disagree": 0}, "mean_difference": 0.085, "mean_absolute_difference_as_percent_of_the_mean_size": 6.5, "mean_absolute_difference_in_changes_between_members_as_percent_of_their_mean_size": 35.4}}}]}